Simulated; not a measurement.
{"material": "a (111) superlattice of perovskite BaTiO₃ and BaZrO₃, with 1 and 1 planes of cations in turn, stress-free", "wanted": "its energy against competing phases", "series": ["a (111) superlattice of perovskite BaTiO₃ and another oxide, with 1 and 1 planes of cations in turn, stress-free: that oxide changes", "a (hkl) superlattice of perovskite BaTiO₃ and BaZrO₃, with 1 and 1 planes of cations in turn, stress-free: the layers' plane changes", "a (111) superlattice of perovskite BaTiO₃ and BaZrO₃, stress-free: the number of planes of each changes"], "method": "Plane-wave PAW DFT in VASP 6.6.1 (a patched build, r10), at 0 K and without spin, in a neutral periodic cell, Ba₈Ti₄Zr₄O₂₄. It has a cutoff of 600 eV, mostly the GW potentials, a correction for Pulay stress, and 8 k-points, moved a quarter of a step off Γ. The learned potential PET-MAD searched for distortions from 34 shaken starts, and PBEsol relaxed its lowest minimum. Each functional relaxed the atoms and the lattice itself, and went on downhill wherever a vibration at Γ was unstable, alone or with a strain, whose stiffness was taken from the learned potential. So only distortions with this cell's period were tried. Each other phase has its own search and relaxations, in a cell and on a k-mesh of its own. HSE06's energies are for the r²SCAN+rVV10 structures, as PBEsol's on a fine k-mesh plus the hybrid's change from it on a coarse one.", "definitions": "A formula unit is that of the undoped host, BaTiO₃, with its share of any added or missing atoms. Energies have no zero-point or thermal part, and no surfaces. A cell's framework is the bonds of the cations on Ti's sites, up to 1.3 times each one's mean length. The cell counts as its phase while it keeps most of the ideal framework's bonds, gains few others, and keeps roughly its shape, so it may be tilted, distorted, or rebuilt around a dopant. Coordinations are Hoppe's effective ones. Other compounds of these elements, which weren't tried, may lie lower.", "known_errors": ["These energies have no check against measurements for such oxides.", "No superlattice has a check against measurements.", "In four cases, finer k-meshes moved these energies by up to 1.5 meV per formula unit (6% of that difference), and HSE06's by up to 4 meV (1% of that one).", "The learned potential slightly favours polar forms. Of the first 135 cells that were searched again from another seed, two ended lower, by 1 and 4 meV per formula unit. "], "a_formula_unit_could_split_into": {"perovskite BaTiO₃": 0.5, "perovskite BaZrO₃": 0.5}, "its energy over the compounds into which it could split, in meV per formula unit": {"r²SCAN+rVV10": -7.9, "PBEsol": -3.2, "LDA": -11.6, "HSE06": 0.2, "methods_agree_on_the_sign": "too close to tell"}, "each_phase_in_r²SCAN+rVV10": {"perovskite": {"space_group": "Fm-3m", "a_b_c_A": [4.085, 4.085, 4.085], "volume_per_formula_unit_A3": 68.15, "mean_bond_A_and_coordination": {"Ba": [2.889, 12.0], "Zr": [2.103, 6.0], "Ti": [1.982, 6.0]}, "framework's_bonds": {"ideal": 48, "lost": 0, "new": 0}, "largest_shift_from_an_ideal_site_A": 0.06, "HSE06_gap_eV": 3.91}, "perovskite BaTiO₃": {"space_group": "R3m", "a_b_c_A": [4.005, 4.005, 4.007], "volume_per_formula_unit_A3": 64.27, "mean_bond_A_and_coordination": {"Ba": [2.829, 11.9], "Ti": [1.952, 5.1]}, "framework's_bonds": {"ideal": 24, "lost": 0, "new": 0}, "largest_shift_from_an_ideal_site_A": 0.19, "HSE06_gap_eV": 3.87}, "perovskite BaZrO₃": {"space_group": "I4/mcm", "a_b_c_A": [4.192, 4.197, 4.192], "volume_per_formula_unit_A3": 73.77, "mean_bond_A_and_coordination": {"Ba": [2.96, 11.9], "Zr": [2.098, 6.0]}, "framework's_bonds": {"ideal": 24, "lost": 0, "new": 0}, "largest_shift_from_an_ideal_site_A": 0.1, "HSE06_gap_eV": 4.75}}, "run_times": ["a search with the learned potential PET-MAD, 3 runs (20 to 40 atoms): 70 to 105 s each on 16 vCPUs (AMD EPYC, Intel Xeon).", "PBEsol relaxation in VASP, 2 runs (40 atoms): 205 to 411 s each on 32 vCPUs (AMD EPYC, Intel Xeon).", "PBEsol forces on displaced atoms in VASP (40 atoms): 615 s on 32 vCPUs (AMD EPYC).", "r²SCAN+rVV10 relaxation in VASP (40 atoms): 1,856 s on 32 vCPUs (AMD EPYC).", "PBEsol permittivity and Born charges by perturbation theory in VASP, 2 runs (40 atoms): 1,823 to 2,298 s each on 32 vCPUs (AMD EPYC).", "r²SCAN+rVV10 forces on displaced atoms in VASP (40 atoms): 1,224 s on 32 vCPUs (Intel Xeon).", "r²SCAN+rVV10 relaxation under constant forces in VASP (40 atoms): 1,680 s on 32 vCPUs (AMD EPYC).", "r²SCAN+rVV10 levels on a fine mesh in VASP (40 atoms): 1,003 s on 32 vCPUs (AMD EPYC).", "PBEsol relaxation under constant forces in VASP (40 atoms): 242 s on 32 vCPUs (Intel Xeon).", "PBEsol levels on a fine mesh in VASP, 2 runs (40 atoms): 380 to 655 s each on 32 vCPUs (AMD EPYC, Intel Xeon).", "LDA relaxation in VASP (40 atoms): 588 s on 32 vCPUs (AMD EPYC).", "LDA forces on displaced atoms in VASP (40 atoms): 448 s on 32 vCPUs (AMD EPYC).", "LDA permittivity and Born charges by perturbation theory in VASP (40 atoms): 1,860 s on 32 vCPUs (Intel Xeon).", "LDA relaxation under constant forces in VASP (40 atoms): 360 s on 32 vCPUs (Intel Xeon).", "LDA levels on a fine mesh in VASP (40 atoms): 752 s on 32 vCPUs (AMD EPYC).", "HSE06 single point in VASP, 3 runs (20 to 40 atoms): 317 to 956 s each on 32 vCPUs (AMD EPYC).", "dielectric-dependent hybrid single point in VASP (40 atoms): 927 s on 32 vCPUs (AMD EPYC).", "PBEsol relaxation in VASP, 8 runs (20 atoms): 161 to 1,376 s each on 16 vCPUs (AMD EPYC, Intel Xeon).", "PBEsol forces on displaced atoms in VASP, 3 runs (20 atoms): 767 to 1,087 s each on 16 vCPUs (AMD EPYC).", "r²SCAN+rVV10 relaxation in VASP, 3 runs (20 atoms): 628 to 1,271 s each on 16 vCPUs (AMD EPYC, Intel Xeon).", "PBEsol permittivity and Born charges by perturbation theory in VASP, 2 runs (20 atoms): 784 to 1,120 s each on 16 vCPUs (AMD EPYC, Intel Xeon).", "r²SCAN+rVV10 forces on displaced atoms in VASP, 4 runs (20 atoms): 716 to 1,099 s each on 16 vCPUs (AMD EPYC).", "LDA relaxation in VASP, 2 runs (20 atoms): 174 to 296 s each on 16 vCPUs (AMD EPYC, Intel Xeon).", "LDA forces on displaced atoms in VASP, 2 runs (20 atoms): 508 to 547 s each on 16 vCPUs (AMD EPYC).", "PBEsol levels on a fine mesh in VASP, 2 runs (20 atoms): 147 to 291 s each on 16 vCPUs (AMD EPYC, Intel Xeon)."]}